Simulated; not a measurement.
{"formula": "Ba2GdGaS5", "space_group": "P-1", "property": "band gap", "method": {"name": "HSE06, without phonons or spin–orbit coupling", "program": "dft", "known_error": "In our tests on 150 semiconductors to which it gave 1 to 4 eV, HSE06 missed the measured gap by 0.3 eV on average, and was up to about 1 eV too narrow in ionic ones."}, "notes": ["HSE06's band edges were sought on its k-mesh, at points where the ground state's bands lie at or near their edges, and where its own levels pointed to a narrower gap. So a place that symmetry doesn't fix is usually taken from those bands, and is only rough.", "HSE06 with spin–orbit coupling isn't set up here for magnets.", "Coordinates of k are in the reciprocal axes of the conventional cell.", "The remaining notes are on the crystal's structure and ground state.", "r²SCAN+rVV10 can choose the wrong magnetic order, or give one to a crystal that really has none."], "values": {"band_gap_eV": 2.98, "gap_type": "indirect", "valence_top_at": "Γ", "conduction_bottom_at": "zone-boundary point k = (0.5, 0, −0.5)", "least_direct_gap_eV": 3.24, "least_direct_gap_at": "near k = (−0.48, 0.02, 0.39)", "band_gap_with_spin_orbit_eV": null}, "structure": {"cell": {"a": 7.049, "b": 8.428, "c": 9.091, "alpha": 103.73, "beta": 103.11, "gamma": 107.6}, "sites": [["Ba", "2i", 0.1311, 0.4757, 0.2898], ["Ba", "2i", 0.1671, 0.9921, 0.2976], ["Gd", "2i", 0.4961, 0.23, 0.9972], ["Ga", "2i", 0.304, 0.3707, 0.6871], ["S", "2i", -0.0059, 0.242, 0.4945], ["S", "2i", 0.2068, 0.911, 0.9468], ["S", "2i", 0.2122, 0.4066, 0.9217], ["S", "2i", 0.4809, 0.6459, 0.6876], ["S", "2i", 0.4879, 0.1903, 0.6843]], "relaxed_in": "r²SCAN+rVV10", "starting_structure": "a guess, made by putting other elements into another crystal's structure, and relaxing or resizing it with learned potentials"}, "ground_state": {"method": "r²SCAN+rVV10", "program": "dft", "energy_above_hull_meV_per_atom": 0, "band_gap_eV": 2.41, "magnetic_order": "antiferromagnetic"}, "run_times": {"this_property": ["HSE06 single point with band energies (18 atoms, 18 k-points, bands at 7 k-points, spin-polarised): 3.1 min on 16 vCPUs (Intel Xeon)."]}}